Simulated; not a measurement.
{"material": "Pmmn Cu₃Al(001) on P-3m1 ZrS₂(0001)", "family": "metals on semiconductors and insulators", "design": {"substrate": "ZrS2", "film": "Cu3Al", "fit": 1}, "method": "One abrupt interface between two stoichiometric slabs in vacuum, at 0 K, with the film strained to the substrate. Indices are on the axes of each space group's standard setting. Each crystal was relaxed beforehand in r²SCAN+rVV10 in VASP. The learned potential PET-MAD ranked its faces and endings, and with D3 chose the arrangement, and but for magnetic metals and some other magnets set the film's thinning and inner displacements and each slab's far face, which DFT holds as they are. r²SCAN+rVV10 in our DFT code (PAW, 480 eV, dipole correction) relaxed up to 6 Å on each side of the interface, and the same atoms of each slab alone, for up to three pairs of endings. The values are those of the pair with the highest work of separation less the cost of its two cuts, which is the potential's less what the bare slabs gain in DFT. Band edges are those of the unstrained bulk crystals in HSE06, plus any spin–orbit shift from r²SCAN in VASP, lined up by the atoms' potentials in each slab's middle, and followed to the interface along any field there.", "check_against_measurements": {"summary": "The barriers were compared with published measurements on 249 pairs, whatever face was measured and with a pair's two barriers related by its measured gap, and were 0.45 eV off for electrons and 0.53 for holes (root mean square), with the largest misses on wide gaps. Their differences between two substrates under one metal beat predicting none, though for electrons only narrowly without the gaps of over 5 eV, but those between two metals on one substrate didn't: they were 0.44 eV off against 0.38, though 70% of those measured at 0.2 eV or more had the right sign. The works were compared with those of 62 pairs, mostly from liquid drops on ceramics or glass and then raised by 28% (the median by which the solid metals' calculated surface energies exceed their liquids' measured surface tensions), and were 0.76 J/m² too high on average, most of all on nitrides, SiC and diamond, and their differences were worse than predicting none (1.04 against 0.54 J/m²). The dipole is unchecked. Where two metals' barriers were calculated to differ by 0.65 eV or more, the measured difference was typically a third of that, so a ranking of metals is the calculation's, and may not hold in real contacts. The 25 electron barriers that were calculated at 0.6 eV or less, with 1.5 eV or more for holes, were 0.5 eV too low on average. About a fifth of the library was added after this comparison: most of its magnets, ordered alloys and semimetals, every crystal of over 24 atoms, and those with Pr, Nd or a noble gas. Eleven electron barriers with those metals, seven of them Cr's, were then 0.77 eV off, or 0.43 without Cr on BN, which was 2.2 eV too low. Three more were stopped unfinished.", "properties": {"electron barrier": {"bar": "missed, with an error in a change of substrate of 0.63 eV, against a bar of 0.40 and 1.31 for predicting no change", "least_change_taken_as_resolved": "0.65 eV"}, "hole barrier": {"bar": "missed, with an error in a change of substrate of 0.80 eV, against a bar of 0.40 and 1.71 for predicting no change", "least_change_taken_as_resolved": "0.8 eV"}}, "failed": {"a barrier's change between two metals on one substrate": "an error of 0.44 eV, against a bar of 0.40 and 0.38 for predicting no change", "work of separation": "an error in a change of 1.04 J/m², against a bar of 0.45 and 0.54 for predicting no change"}}, "known_limit": "Against measurements of liquid metals on crystals with a gap, this method's works of separation did worse than predicting no change. They are those of ideal, clean faces, and can be many times the measured ones, above all on diamond, SiC and nitrides.", "warnings": ["Nothing tests how far the two crystals would react in time, or whether this interface could be grown. Other faces, endings or oxygen contents can give very different values."], "caution": "Some of these results are doubtful; see the notes after them.", "substrate": {"formula": "ZrS2", "space_group": "P-3m1", "lattice_lengths_A": [3.678, 3.678, 5.856], "face": "(0001)", "cells_in_the_ending": 1, "outer_planes_before_relaxing": "S, Zr at 1.4 Å, S at 2.9 Å", "on_the_relaxed_bare_face": "each element's outermost atom lies at a depth of 0.0 Å for S and 1.4 Å for Zr", "hse06_gap_eV": 1.67, "r2scan_rvv10_gap_without_spin_orbit_coupling_eV": 1.17, "spin_orbit_coupling_included": true, "bare_ionisation_energy_eV": 6.84, "bare_electron_affinity_eV": 5.17}, "film": {"formula": "Cu3Al", "space_group": "Pmmn", "lattice_lengths_A": [4.175, 5.096, 4.498], "face": "(001)", "cells_in_the_ending": 1, "outer_planes_before_relaxing": "Cu₂, CuAl at 0.8 Å, CuAl at 2.3 Å", "on_the_relaxed_bare_face": "each element's outermost atom lies at a depth of 0.0 Å for Cu and 0.6 Å for Al", "note": "The lattice lengths are the unstrained crystal's, and the bare levels the strained film's.", "bare_work_function_eV": 4.71}, "fit": "4 cells of Cu₃Al(001) on 7 of ZrS₂(0001), with [2-10] along [5-4-10], in 82.0 Å² and 180 atoms; the film is strained by +0.9% and −4.5% in the plane and +1.7% along its normal", "values": {"electron_barrier_eV": 0.23, "hole_barrier_eV": 1.44, "work_of_separation_J_per_m2": 0.78, "shortest_distance_across_A": 2.32, "interface_dipole_eV": -0.69}, "standard_errors": {"electron_barrier_eV": 0.2, "hole_barrier_eV": 0.2, "interface_dipole_eV": 0.2}, "definitions": {"electron_barrier_eV": "The substrate's conduction edge less the Fermi level.", "hole_barrier_eV": "The Fermi level less the substrate's valence edge.", "work_of_separation_J_per_m2": "The energy to part the interface into two relaxed slabs, with the film still strained.", "shortest_distance_across_A": "The shortest distance between an atom of the substrate and one of the film.", "interface_dipole_eV": "How far joining raises the film's levels against the substrate's, from where a common vacuum level puts them.", "standard_errors": "Rough allowances for tied endings, a field in a slab, charge in r²SCAN's bands or a semimetal's gap on the k-mesh. They aren't statistical, and leave out the method's own error."}, "search": ["the learned potential PET-MAD, with D3's dispersion, relaxed 32 placings of 2 pairs of endings, and has a work of separation of 1.14 J/m² for this one", "ZrS₂ ends, before relaxing and in one cell of its face, in S, Zr at 1.4 Å, S at 2.9 Å", "Cu₃Al ends, before relaxing and in one cell of its face, in Cu₂, CuAl at 0.8 Å, CuAl at 2.3 Å"], "other_endings": ["in the same DFT with Cu₃Al ending in CuAl, Cu₂ at 0.8 Å, Cu₂ at 2.2 Å, which ranks 0.06 J/m² behind: electron barrier 0.23 eV, hole barrier 1.44 eV, dipole −0.96 eV and work of separation 0.73 J/m², with a bare work function of 4.44 eV for Cu₃Al and Cu–S nearest across (its joined cell's furthest atom, of Zr, moved 0.21 Å; less sure, for charge in r²SCAN's own bands)"], "bonding": "shortest distance across 2.32 Å (Cu–S, the film's atom first); contacts within 1.17 times their covalent radii and 0.7 Å of both atoms' shortest: Cu–S 11.0 per nm² at 2.32–2.57 Å", "structure": {"cell_A": [[-1.839, 9.555, 0.0], [-7.356, -6.37, 0.0], [0.0, 0.0, 48.0]], "symbols": "S Zr S S Zr S S Zr S S Zr S S Zr S S Zr S S Zr S S Zr S S Zr S S Zr S S Zr S S Zr S S Zr S S Zr S S Zr S S Zr S S Zr S S Zr S S Zr S S Zr S S Zr S S Zr S S Zr S S Zr S S Zr S S Zr S S Zr S S Zr S Cu Cu Cu Al Al Cu Cu Cu Cu Cu Cu Al Al Cu Cu Cu Cu Cu Cu Al Al Cu Cu Cu Cu Cu Cu Al Al Cu Cu Cu Cu Cu Cu Al Al Cu Cu Cu Cu Cu Cu Al Al Cu Cu Cu Cu Cu Cu Al Al Cu Cu Cu Cu Cu Cu Al Al Cu Cu Cu Cu Cu Cu Al Al Cu Cu Cu Cu Cu Cu Al Al Cu Cu Cu Cu Cu Cu Al Al Cu Cu Cu Cu Cu Cu Al Al Cu Cu Cu", "substrate_atoms": 84, "positions_from_the_learned_potential_A": [[-3.68, -2.13, 6.8], [-5.52, -3.2, 8.24], [-5.52, -1.07, 9.67], [-3.68, -2.12, 12.6], [-5.52, -3.19, 14.04], [-5.52, -1.06, 15.48], [-3.68, -2.12, 18.45], [-5.52, -3.19, 19.89], [-5.52, -1.06, 21.33], [-3.67, -2.08, 24.2], [-5.48, -3.17, 25.63], [-5.45, -1.08, 27.18], [-5.52, 1.05, 6.8], [-7.36, -0.01, 8.24], [-7.36, 2.12, 9.67], [-5.52, 1.06, 12.6], [-7.36, -0.0, 14.04], [-7.36, 2.12, 15.48], [-5.52, 1.06, 18.45], [-7.36, -0.0, 19.89], [-7.36, 2.12, 21.33], [-5.53, 1.05, 24.22], [-7.32, -0.0, 25.71], [-7.31, 2.16, 27.13], [-1.84, 1.05, 6.8], [-3.68, -0.01, 8.24], [-3.68, 2.12, 9.67], [-1.84, 1.06, 12.6], [-3.68, -0.0, 14.04], [-3.68, 2.12, 15.48], [-1.84, 1.06, 18.45], [-3.68, -0.0, 19.89], [-3.68, 2.12, 21.33], [-1.81, 1.1, 24.24], [-3.68, 0.03, 25.63], [-3.71, 2.18, 27.15], [-3.68, 4.24, 6.8], [-5.52, 3.17, 8.24], [-5.52, 5.3, 9.67], [-3.68, 4.25, 12.6], [-5.52, 3.19, 14.04], [-5.52, 5.31, 15.48], [-3.68, 4.25, 18.45], [-5.52, 3.19, 19.89], [-5.52, 5.31, 21.33], [-3.63, 4.27, 24.2], [-5.5, 3.22, 25.59], [-5.49, 5.32, 27.12], [-7.36, 4.24, 6.8], [-1.84, 9.54, 8.24], [-7.36, -4.25, 9.67], [-7.36, 4.25, 12.6], [0.0, 0.0, 14.04], [-7.36, -4.25, 15.48], [-7.36, 4.25, 18.45], [0.0, 0.0, 19.89], [-7.36, -4.25, 21.33], [-7.36, 4.27, 24.2], [-9.17, 3.2, 25.64], [-7.32, -4.22, 27.17], [-7.36, -2.13, 6.8], [-1.84, 3.17, 8.24], [-1.84, 5.3, 9.67], [-7.36, -2.12, 12.6], [-1.84, 3.19, 14.04], [-1.84, 5.31, 15.48], [-7.36, -2.12, 18.45], [-1.84, 3.19, 19.89], [-1.84, 5.31, 21.33], [-7.35, -2.1, 24.26], [-1.84, 3.21, 25.66], [-1.89, 5.33, 27.18], [-1.84, 7.42, 6.8], [-3.68, 6.36, 8.24], [-1.84, -1.07, 9.67], [-1.84, 7.43, 12.6], [-3.68, 6.37, 14.04], [-1.84, -1.06, 15.48], [-1.84, 7.43, 18.45], [-3.68, 6.37, 19.89], [-1.84, -1.06, 21.33], [-1.79, 7.44, 24.25], [-3.69, 6.4, 25.6], [-1.84, -1.04, 27.12], [-2.72, 7.74, 41.2], [-8.23, 2.97, 41.2], [-3.18, -1.01, 40.53], [-1.34, 0.58, 40.63], [-3.64, 6.95, 39.01], [-1.8, 8.54, 39.0], [-2.25, -0.21, 38.25], [-0.42, 1.37, 38.24], [-2.71, 7.75, 36.8], [-8.24, 2.97, 36.8], [-3.18, -1.01, 36.0], [-1.34, 0.58, 35.98], [-3.64, 6.95, 34.57], [-1.8, 8.54, 34.55], [-2.27, -0.21, 33.72], [-0.42, 1.37, 33.74], [-2.73, 7.75, 32.33], [-8.22, 2.96, 32.33], [-3.19, -1.01, 31.48], [-1.34, 0.58, 31.47], [-3.66, 6.94, 30.08], [-1.8, 8.54, 30.08], [-2.24, -0.26, 29.26], [-0.41, 1.36, 29.3], [-6.4, 4.56, 41.2], [-4.55, 6.16, 41.2], [-6.85, -4.2, 40.53], [-5.02, -2.61, 40.63], [-7.31, 3.76, 39.01], [-5.47, 5.36, 39.0], [-5.93, -3.4, 38.25], [-4.1, -1.81, 38.24], [-6.39, 4.56, 36.8], [-4.56, 6.15, 36.8], [-6.85, -4.2, 36.0], [-5.02, -2.61, 35.98], [-7.31, 3.76, 34.57], [-5.48, 5.36, 34.55], [-5.92, -3.41, 33.72], [-4.09, -1.81, 33.7], [-6.38, 4.57, 32.3], [-4.57, 6.15, 32.31], [-6.86, -4.21, 31.53], [-5.0, -2.64, 31.39], [-7.29, 3.78, 30.07], [-5.47, 5.35, 29.72], [-5.98, -3.41, 29.23], [-4.17, -1.75, 29.2], [-7.32, -1.81, 41.2], [-5.47, -0.21, 41.2], [-2.26, 5.36, 40.53], [-7.77, 0.58, 40.63], [-0.88, 3.76, 39.01], [-6.39, -1.01, 39.0], [-1.33, 6.16, 38.25], [-6.86, 1.37, 38.24], [-7.31, -1.81, 36.8], [-5.48, -0.22, 36.8], [-2.26, 5.36, 36.0], [-7.77, 0.58, 35.98], [-0.88, 3.76, 34.57], [-6.4, -1.01, 34.55], [-1.33, 6.16, 33.74], [-6.84, 1.37, 33.72], [-7.3, -1.82, 32.34], [-5.47, -0.23, 32.31], [-2.25, 5.36, 31.54], [-7.77, 0.58, 31.47], [-0.87, 3.76, 30.1], [-6.42, -1.0, 30.02], [-1.34, 6.16, 29.3], [-6.88, 1.42, 29.26], [-3.64, 1.37, 41.2], [-1.79, 2.97, 41.2], [-5.93, 2.17, 40.53], [-4.1, 3.76, 40.63], [-4.56, 0.58, 39.01], [-2.72, 2.17, 39.0], [-5.01, 2.97, 38.25], [-3.18, 4.56, 38.24], [-3.63, 1.38, 36.8], [-1.8, 2.97, 36.8], [-5.94, 2.17, 36.0], [-4.1, 3.76, 35.98], [-4.56, 0.58, 34.57], [-2.72, 2.17, 34.55], [-5.02, 2.98, 33.7], [-3.19, 4.56, 33.72], [-3.65, 1.39, 32.31], [-1.8, 2.97, 32.33], [-5.93, 2.17, 31.47], [-4.11, 3.79, 31.39], [-4.56, 0.58, 30.07], [-2.68, 2.15, 30.03], [-4.93, 2.91, 29.17], [-3.12, 4.56, 29.26]], "relaxed_positions_A": [[-3.68, -2.13, 6.8], [-5.52, -3.2, 8.24], [-5.52, -1.07, 9.67], [-3.68, -2.12, 12.6], [-5.52, -3.19, 14.04], [-5.52, -1.06, 15.48], [-3.68, -2.12, 18.45], [-5.52, -3.19, 19.89], [-5.52, -1.06, 21.33], [-3.67, -2.08, 24.16], [-5.48, -3.16, 25.58], [-5.41, -1.1, 27.14], [-5.52, 1.05, 6.8], [-7.36, -0.01, 8.24], [-7.36, 2.12, 9.67], [-5.52, 1.06, 12.6], [-7.36, 0.0, 14.04], [-7.36, 2.12, 15.48], [-5.52, 1.06, 18.45], [-7.36, 0.0, 19.89], [-7.36, 2.12, 21.33], [-5.55, 1.04, 24.2], [-7.3, 0.01, 25.73], [-7.29, 2.17, 27.13], [-1.84, 1.05, 6.8], [-3.68, -0.01, 8.24], [-3.68, 2.12, 9.67], [-1.84, 1.06, 12.6], [-3.68, 0.0, 14.04], [-3.68, 2.12, 15.48], [-1.84, 1.06, 18.45], [-3.68, 0.0, 19.89], [-3.68, 2.12, 21.33], [-1.8, 1.11, 24.24], [-3.67, 0.04, 25.61], [-3.73, 2.18, 27.12], [-3.68, 4.24, 6.8], [-5.52, 3.17, 8.24], [-5.52, 5.3, 9.67], [-3.68, 4.25, 12.6], [-5.52, 3.19, 14.04], [-5.52, 5.31, 15.48], [-3.68, 4.25, 18.45], [-5.52, 3.19, 19.89], [-5.52, 5.31, 21.33], [-3.61, 4.28, 24.17], [-5.48, 3.21, 25.54], [-5.48, 5.32, 27.04], [-7.36, 4.24, 6.8], [-1.84, 9.54, 8.24], [-7.36, -4.25, 9.67], [-7.36, 4.25, 12.6], [0.0, 0.0, 14.04], [-7.36, -4.25, 15.48], [-7.36, 4.25, 18.45], [0.0, 0.0, 19.89], [-7.36, -4.25, 21.33], [-7.38, 4.26, 24.17], [-9.15, 3.19, 25.65], [-7.3, -4.21, 27.18], [-7.36, -2.13, 6.8], [-1.84, 3.17, 8.24], [-1.84, 5.3, 9.67], [-7.36, -2.12, 12.6], [-1.84, 3.19, 14.04], [-1.84, 5.31, 15.48], [-7.36, -2.12, 18.45], [-1.84, 3.19, 19.89], [-1.84, 5.31, 21.33], [-7.37, -2.07, 24.25], [-1.82, 3.2, 25.67], [-1.91, 5.33, 27.2], [-1.84, 7.42, 6.8], [-3.68, 6.36, 8.24], [-1.84, -1.07, 9.67], [-1.84, 7.43, 12.6], [-3.68, 6.37, 14.04], [-1.84, -1.06, 15.48], [-1.84, 7.43, 18.45], [-3.68, 6.37, 19.89], [-1.84, -1.06, 21.33], [-1.77, 7.45, 24.24], [-3.67, 6.41, 25.56], [-1.83, -1.03, 27.11], [-2.73, 7.73, 41.34], [-8.23, 2.96, 41.34], [-3.18, -1.03, 40.68], [-1.34, 0.56, 40.77], [-3.64, 6.94, 39.15], [-1.8, 8.53, 39.14], [-2.26, -0.23, 38.39], [-0.43, 1.36, 38.39], [-2.72, 7.73, 36.94], [-8.24, 2.95, 36.94], [-3.18, -1.03, 36.14], [-1.34, 0.56, 36.12], [-3.64, 6.94, 34.71], [-1.8, 8.53, 34.69], [-2.28, -0.23, 33.83], [-0.43, 1.36, 33.84], [-2.73, 7.74, 32.45], [-8.23, 2.95, 32.44], [-3.2, -1.03, 31.56], [-1.35, 0.56, 31.53], [-3.69, 6.88, 30.2], [-1.79, 8.52, 30.16], [-2.22, -0.32, 29.29], [-0.42, 1.34, 29.32], [-6.4, 4.54, 41.34], [-4.56, 6.14, 41.34], [-6.86, -4.21, 40.68], [-5.02, -2.62, 40.77], [-7.32, 3.75, 39.15], [-5.48, 5.34, 39.14], [-5.94, -3.41, 38.39], [-4.11, -1.83, 38.39], [-6.4, 4.55, 36.94], [-4.56, 6.14, 36.94], [-6.86, -4.21, 36.14], [-5.02, -2.62, 36.12], [-7.32, 3.75, 34.71], [-5.48, 5.34, 34.69], [-5.93, -3.42, 33.83], [-4.11, -1.83, 33.81], [-6.38, 4.55, 32.46], [-4.57, 6.13, 32.46], [-6.86, -4.23, 31.63], [-4.97, -2.71, 31.42], [-7.24, 3.81, 30.19], [-5.46, 5.34, 29.41], [-6.0, -3.42, 29.26], [-4.21, -1.73, 29.25], [-7.32, -1.83, 41.34], [-5.48, -0.23, 41.34], [-2.26, 5.34, 40.68], [-7.78, 0.56, 40.77], [-0.88, 3.75, 39.15], [-6.4, -1.03, 39.14], [-1.34, 6.14, 38.39], [-6.86, 1.36, 38.39], [-7.32, -1.82, 36.94], [-5.48, -0.23, 36.94], [-2.26, 5.34, 36.14], [-7.78, 0.56, 36.12], [-0.88, 3.75, 34.71], [-6.4, -1.03, 34.69], [-1.34, 6.15, 33.84], [-6.85, 1.36, 33.83], [-7.3, -1.83, 32.47], [-5.48, -0.24, 32.43], [-2.26, 5.34, 31.63], [-7.77, 0.56, 31.53], [-0.87, 3.75, 30.24], [-6.42, -1.01, 30.13], [-1.32, 6.15, 29.32], [-6.89, 1.44, 29.29], [-3.65, 1.36, 41.34], [-1.8, 2.96, 41.34], [-5.94, 2.16, 40.68], [-4.1, 3.75, 40.77], [-4.56, 0.56, 39.15], [-2.72, 2.16, 39.14], [-5.02, 2.96, 38.39], [-3.19, 4.54, 38.39], [-3.64, 1.36, 36.94], [-1.81, 2.95, 36.94], [-5.94, 2.16, 36.14], [-4.1, 3.75, 36.12], [-4.56, 0.56, 34.71], [-2.72, 2.16, 34.69], [-5.01, 2.96, 33.81], [-3.19, 4.55, 33.82], [-3.64, 1.38, 32.42], [-1.82, 2.95, 32.46], [-5.93, 2.16, 31.56], [-4.16, 3.82, 31.41], [-4.56, 0.58, 30.15], [-2.67, 2.14, 30.12], [-4.9, 2.87, 29.18], [-3.09, 4.54, 29.3]], "largest_force_eV_per_A": 0.06}, "notes_on_the_results": {"warnings": ["The Fermi level has reached r²SCAN's own conduction band, whose carriers hold it back, so the barriers are less sure. The edges are read just behind the relaxed atoms."]}, "run_times": ["structure search with the learned potential PET-MAD and D3 (180 atoms): 190 s on 16 vCPUs (AMD EPYC).", "r²SCAN+rVV10 potentials and edges of a bulk crystal in our DFT code (3 atoms): 11 s on 16 vCPUs (Intel Xeon).", "HSE06 band edges of a bulk crystal in our DFT code (3 atoms): 8 s on 16 vCPUs (AMD EPYC).", "r²SCAN+rVV10 relaxation of a slab in our DFT code, 5 runs (84 to 180 atoms): 39 to 524 s each on 16 vCPUs (AMD EPYC).", "r²SCAN+rVV10 single point of a slab in our DFT code, 2 runs (180 atoms): 255 to 393 s each on 60 vCPUs (AMD EPYC, Intel Xeon).", "r²SCAN+rVV10 single point of a slab in our DFT code, 3 runs (84 to 96 atoms): 76 to 214 s each on 16 vCPUs (AMD EPYC)."]}